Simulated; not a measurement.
{"formula": "SrIrCl6", "space_group": "C2/c", "property": "phonon spectrum", "method": {"name": "harmonic phonons by finite displacements in r²SCAN+rVV10", "program": "The DFT code for the forces and phonopy 4.13 for the interpolation, with our own scripts for the force constants and sums", "known_error": "In our tests on crystals that r²SCAN makes magnetic metals, the highest optical frequency at Γ, without any longitudinal shift, was typically 4% from the measured one and at worst 19% (12 crystals), but it gave a stable ferromagnet (hcp Co) a large imaginary mode in two programs."}, "notes": ["The force constants are from frozen waves at 6 distinct wavevectors, on a superlattice that is at least 12 Å across. The softest waves were calculated again with more k-points.", "The electrons are smeared by 0.15 eV, which weakens any anomaly that comes from the Fermi surface.", "The sums over the modes are given whether or not the crystal survives to each temperature, and leave out anharmonicity, thermal expansion, the electrons' part and the spins' part.", "The k-points can move a metal's low modes far: in our tests a denser mesh raised one by half in one metal, and made a large imaginary one real in another.", "The spectrum is that of this magnetic state, and weak moments that the real metal lacks could hide an instability.", "An instability that the Fermi surface causes between the calculated wavevectors could be missed, as could a weak one to a uniform strain.", "The Debye temperature is that of a Debye spectrum with the same mean frequency, and can lie far from the usual one, which rests on the sound waves.", "Wavevectors q are in the reciprocal axes of the conventional cell.", "The values leave out spin–orbit coupling.", "The remaining notes are on the crystal's structure and ground state.", "Without a U, r²SCAN+rVV10 can turn an insulating oxide or halide with moments into a metal.", "The magnetic orders were compared without spin–orbit coupling, which is strong on Ir, and can change which is lowest.", "r²SCAN+rVV10 can give a metal moments that are too large, or that the real one lacks, and can choose the wrong order."], "caution": "Some of these results are doubtful; see the notes after them.", "structure": {"cell": {"a": 9.258, "b": 8.09, "c": 10.399, "beta": 94.68}, "sites": [["Sr", "4e", 0, 0.525, 0.25], ["Ir", "4c", 0.25, 0.25, 0], ["Cl", "8f", 0.0218, 0.1738, 0.9173], ["Cl", "8f", 0.1813, 0.4729, 0.503], ["Cl", "8f", 0.1857, 0.2131, 0.2117]], "relaxed_in": "r²SCAN+rVV10", "starting_structure": "a guess, made by putting other elements into another crystal's structure, and relaxing or resizing it with learned potentials"}, "values": {"has_imaginary_modes": false, "highest_frequency_cm-1": 356, "optical_frequencies_at_gamma_cm-1": [45, 45, 51, 58, 62, 70, 71, 76, 81, 98, 99, 105, 110, 134, 139, 140, 144, 151, 154, 168, 168, 168, 172, 180, 180, 182, 187, 200, 200, 209, 214, 214, 216, 296, 298, 302, 307, 308, 316, 319, 322, 333, 340, 346, 356], "frequencies_at_zone_boundary_cm-1": {"q = (0, 0, 1/2)": [24, 24, 29, 29, 50, 50, 65, 65, 67, 67, 78, 78, 96, 96, 105, 105, 137, 137, 142, 142, 152, 152, 168, 168, 174, 174, 180, 180, 182, 182, 200, 200, 211, 211, 217, 217, 298, 298, 304, 304, 312, 312, 320, 320, 335, 335, 353, 353], "q = (1/2, 1/2, 1/2)": [27, 36, 39, 45, 48, 59, 60, 60, 69, 75, 82, 84, 94, 94, 106, 110, 126, 134, 136, 142, 155, 160, 166, 169, 173, 179, 180, 180, 181, 189, 202, 204, 207, 209, 211, 223, 269, 301, 305, 306, 311, 313, 323, 323, 339, 341, 346, 348], "q = (1/2, 1/2, 0)": [34, 42, 43, 47, 50, 53, 54, 63, 69, 76, 76, 80, 97, 98, 105, 106, 126, 133, 137, 142, 156, 158, 168, 170, 173, 176, 177, 183, 184, 189, 202, 204, 206, 208, 211, 223, 269, 300, 304, 309, 313, 314, 321, 323, 338, 338, 346, 349], "q = (1, 0, 1/2)": [42, 42, 53, 53, 58, 58, 65, 65, 72, 72, 83, 83, 94, 94, 112, 112, 123, 123, 137, 137, 158, 158, 169, 169, 173, 173, 185, 185, 190, 190, 203, 203, 205, 205, 218, 218, 290, 290, 310, 310, 317, 317, 323, 323, 335, 335, 340, 340], "q = (1, 0, 0)": [48, 51, 51, 52, 57, 59, 59, 67, 71, 75, 81, 84, 92, 96, 102, 105, 127, 127, 136, 139, 156, 163, 164, 169, 174, 179, 183, 187, 187, 193, 198, 205, 205, 208, 212, 221, 280, 300, 310, 310, 314, 316, 323, 323, 334, 338, 338, 340]}, "dispersion_cm-1": {"(ζ, 0, 0)": {"ζ = 0": [0, 0, 0, 45, 45, 51, 58, 62, 70, 71, 76, 81, 98, 99, 105, 110, 134, 139, 140, 144, 151, 154, 168, 168, 168, 172, 180, 180, 182, 187, 200, 200, 209, 214, 214, 216, 296, 298, 302, 307, 308, 315, 319, 322, 333, 340, 346, 356], "ζ = 1/2*": [22, 30, 41, 44, 56, 57, 62, 65, 73, 74, 76, 83, 93, 99, 103, 107, 130, 133, 138, 140, 156, 160, 164, 165, 174, 176, 179, 182, 185, 188, 202, 203, 207, 211, 213, 219, 286, 294, 305, 310, 312, 315, 325, 325, 330, 337, 344, 351], "ζ = 1": [48, 51, 51, 52, 57, 59, 59, 67, 71, 75, 81, 84, 92, 96, 102, 105, 127, 127, 136, 139, 156, 163, 164, 169, 174, 179, 183, 187, 187, 193, 198, 205, 205, 208, 212, 221, 280, 300, 310, 310, 314, 316, 323, 323, 334, 338, 338, 340]}, "(0, ζ, 0)": {"ζ = 0": [0, 0, 0, 45, 45, 51, 58, 62, 70, 71, 76, 81, 98, 99, 105, 110, 134, 139, 140, 144, 151, 154, 168, 168, 168, 172, 180, 180, 182, 187, 200, 200, 209, 214, 214, 216, 296, 298, 302, 307, 308, 315, 319, 322, 333, 340, 346, 356], "ζ = 1/2*": [32, 38, 45, 47, 55, 56, 60, 68, 69, 69, 78, 79, 83, 100, 107, 109, 127, 132, 138, 143, 158, 160, 166, 172, 172, 177, 178, 183, 185, 187, 198, 204, 206, 207, 216, 222, 279, 292, 303, 308, 309, 317, 323, 328, 332, 340, 342, 350], "ζ = 1": [48, 51, 51, 52, 57, 59, 59, 67, 71, 75, 81, 84, 92, 96, 102, 105, 127, 127, 136, 139, 156, 163, 164, 169, 174, 179, 183, 187, 187, 193, 198, 205, 205, 208, 212, 221, 280, 300, 310, 310, 314, 316, 323, 323, 334, 338, 338, 340]}, "(0, 0, ζ)": {"ζ = 0": [0, 0, 0, 45, 45, 51, 58, 62, 70, 71, 76, 81, 98, 99, 105, 110, 134, 139, 140, 144, 151, 154, 168, 168, 168, 172, 180, 180, 182, 187, 200, 200, 209, 214, 214, 216, 296, 298, 302, 307, 308, 315, 319, 322, 333, 340, 346, 356], "ζ = 1/4*": [12, 15, 27, 36, 40, 59, 61, 65, 66, 69, 79, 79, 93, 103, 103, 108, 135, 138, 141, 144, 152, 153, 168, 168, 170, 175, 178, 180, 182, 185, 200, 201, 209, 212, 216, 217, 297, 298, 302, 306, 310, 314, 319, 321, 333, 338, 349, 355], "ζ = 1/2": [24, 24, 29, 29, 50, 50, 65, 65, 67, 67, 78, 78, 96, 96, 105, 105, 137, 137, 142, 142, 152, 152, 168, 168, 174, 174, 180, 180, 182, 182, 200, 200, 211, 211, 217, 217, 298, 298, 304, 304, 312, 312, 320, 320, 335, 335, 353, 353]}}, "density_of_states": {"bin_width_cm-1": 20, "percent_of_modes": [0, 4, 9, 10, 6, 5, 6, 5, 10, 7, 11, 1, 0, 1, 3, 9, 8, 4]}, "mean_frequency_cm-1": 176, "mean_frequency_by_element_cm-1": {"Sr": 89, "Ir": 145, "Cl": 196}, "debye_temperature_of_the_mean_frequency_K": 338, "widest_gap_cm-1": 46, "branch_groups": [{"branches": 16, "range_cm-1": [0, 112], "kinetic_energy_percent": {"Cl": 46, "Sr": 33, "Ir": 21}}, {"branches": 4, "range_cm-1": [122, 145], "kinetic_energy_percent": {"Cl": 88}}, {"branches": 16, "range_cm-1": [151, 223], "kinetic_energy_percent": {"Cl": 91}}, {"branches": 12, "range_cm-1": [269, 356], "kinetic_energy_percent": {"Cl": 88, "Ir": 12}}], "zero_point_energy_meV_per_atom": 32.7, "vibrational_free_energy_meV_per_atom": {"50 K": 32, "100 K": 27, "200 K": 6, "298 K": -25, "600 K": -163, "1000 K": -405}, "vibrational_entropy_J_per_K_mol_atoms": {"50 K": 5.2, "100 K": 13.1, "200 K": 26.0, "298 K": 34.9, "600 K": 51.6, "1000 K": 64.2}, "isochoric_heat_capacity_J_per_K_mol_atoms": {"50 K": 7.9, "100 K": 15.2, "200 K": 21.3, "298 K": 23.1, "600 K": 24.5, "1000 K": 24.8}, "isochoric_specific_heat_at_298_K_J_per_g_K": 0.376, "mean_on_site_force_constant_N_per_m": {"Sr": 49, "Ir": 385, "Cl": 98}, "rms_displacement_along_one_axis_at_298_K_Å": null, "rms_displacement_along_one_axis_at_0_K_Å": null, "rms_displacement_by_axis_at_298_K_Å": null}, "ground_state": {"method": "r²SCAN+rVV10", "program": "dft", "energy_above_hull_meV_per_atom": 0, "magnetic_order": "ferromagnetic", "kind_of_order_is_decided_in_this_method": false}, "notes_on_the_results": {"notes": ["No mode is imaginary at the wavevectors that were calculated. Between them the interpolation dips to 6i cm⁻¹ in a few modes, which is probably its own error. Calculated directly at q = (1/4, 0, 0), where it gave 5i, the lowest mode is 16 cm⁻¹.", "The zone's boundary is listed only where a wave doubles the cell. The softest mode there has 45% of its kinetic energy on Cl, 36% on Ir and 19% on Sr, and moves the atoms mostly along a.", "The displacements are unsettled and may be far off, and the sums at 50 to 200 K are less sure than the rest, since they rest on the longest waves, which the interpolation makes too soft.", "It's calculated as a metal, without LO–TO splitting, so if the real crystal has a gap, the top of each band of modes may be too low.", "The forces are those of its calculated ferromagnetic order at 0 K.", "The dispersion's lines are in the reciprocal axes of the conventional cell, and run from Γ up to the wave that doubles the primitive cell. A point with * is interpolated, which is least sure for the lowest branches, and can make a real mode imaginary. Here the interpolation may well make the lowest modes too soft.", "The remaining notes are on the crystal's structure and ground state.", "The magnetic order is undecided, since the lowest states are too close to rank with confidence."]}, "run_times": {"this_property": ["r²SCAN+rVV10 single point, 159 runs (spin-polarised): from 37 s (16 atoms, 128 k-points) to 8.8 min (32 atoms, 120 k-points) on 16 vCPUs (Intel Xeon), summing to 7.0 h.", "r²SCAN+rVV10 single point, 12 runs (128 atoms, 18 k-points, spin-polarised): 4.4 to 8.2 min each on 32 vCPUs (Intel Xeon), summing to 75 min.", "phonopy, phonon spectrum and thermal properties from given force constants (16 atoms): 2 s on 4 vCPUs (Intel Xeon).", "phonopy, phonon density of states from given force constants (16 atoms): 2 s on 4 vCPUs (Intel Xeon).", "phonopy, phonon dispersion from given force constants (16 atoms): 2 s on 4 vCPUs (Intel Xeon).", "Together these used 152 vCPU-hours."]}}